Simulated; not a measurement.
{"material": "F-43m CdS(110) on I-42d CdSiAs₂(101)", "family": "junctions of semiconductors and insulators", "design": {"substrate": "CdSiAs2", "film": "CdS F-43m", "fit": 1}, "method": "One abrupt interface between two stoichiometric slabs in vacuum, at 0 K, with the film strained to the substrate. Indices are on the axes of each space group's standard setting. Each crystal was relaxed beforehand in r²SCAN+rVV10 in VASP. The learned potential PET-MAD ranked its faces and endings, and with D3 chose the arrangement, and but for magnetic metals and some other magnets set the film's thinning and inner displacements and each slab's far face, which DFT holds as they are. r²SCAN+rVV10 in our DFT code (PAW, 480 eV, dipole correction) relaxed up to 6 Å on each side of the interface, and the same atoms of each slab alone, for up to three pairs of endings. The values are those of the pair with the highest work of separation less the cost of its two cuts, which is the potential's less what the bare slabs gain in DFT. Band edges are those of the unstrained bulk crystals in HSE06, plus any spin–orbit shift from r²SCAN in VASP, lined up by the atoms' potentials in each slab's middle, and followed to the interface along any field there.", "check_against_measurements": {"summary": "The valence offsets were compared with published measurements on 103 pairs, whatever face was measured, and the conduction offsets on 40, many of them derived from measured gaps. They were 0.91 and 0.93 eV off (root mean square). Half of the valence offsets were within 0.38 eV, but 19 missed by over 1 eV, and the worst by 3.9 eV. Sorted afterwards, those with a face that is said to be made neutral by a partly filled plane, or with a warning of a field, did no better than predicting no change, and those with a gap of over 6 eV were about 1.2 eV off. The work and the dipole are unchecked. About a fifth of the library was added after this comparison: most of its magnets, ordered alloys and semimetals, every crystal of over 24 atoms, and those with Pr, Nd or a noble gas.", "properties": {"valence offset": {"bar": "missed, with a mean error in a change of 0.92 eV, against a bar of 0.35 and 1.76 for predicting no change", "least_change_taken_as_resolved": "0.95 eV"}, "conduction offset": {"bar": "missed, with a mean error in a change of 0.70 eV, against a bar of 0.35 and 1.42 for predicting no change", "least_change_taken_as_resolved": "0.95 eV"}}}, "known_limit": "Our DFT code often warns that a k-mesh, which is shifted off Γ, lacks the crystal's symmetry. For 107 bulk crystals with that warning, the HSE06 gaps were within 0.1 eV of VASP's. Its effect on the slabs is untested.", "warnings": ["Nothing tests how far the two crystals would react in time, or whether this interface could be grown. Other faces, endings or oxygen contents can give very different values."], "caution": "Some of these results are doubtful; see the notes after them.", "substrate": {"formula": "CdSiAs2", "space_group": "I-42d", "lattice_lengths_A": [5.9, 5.9, 10.918], "face": "(101)", "cells_in_the_ending": 2, "outer_planes_before_relaxing": "Cd, As at 0.6 Å, Cd at 1.3 Å, As₂ at 2.2 Å", "on_the_relaxed_bare_face": "each element's outermost atom lies at a depth of 0.0 Å for As, 0.5 Å for Cd and 2.1 Å for Si", "hse06_gap_eV": 1.45, "r2scan_rvv10_gap_without_spin_orbit_coupling_eV": 1.13, "spin_orbit_coupling_included": true, "bare_ionisation_energy_eV": 5.1, "bare_electron_affinity_eV": 3.65}, "film": {"formula": "CdS", "space_group": "F-43m", "lattice_lengths_A": [5.862, 5.862, 5.862], "face": "(110)", "cells_in_the_ending": 1, "outer_planes_before_relaxing": "CdS, CdS at 2.1 Å", "on_the_relaxed_bare_face": "each element's outermost atom lies at a depth of 0.0 Å for S and 0.6 Å for Cd", "note": "The lattice lengths are the unstrained crystal's, and the bare levels the strained film's.", "hse06_gap_eV": 2.11, "r2scan_rvv10_gap_without_spin_orbit_coupling_eV": 1.5, "spin_orbit_coupling_included": true, "bare_ionisation_energy_eV": 6.69, "bare_electron_affinity_eV": 4.58}, "fit": "3 cells of CdS(110) on 2 of CdSiAs₂(101), with [001] along [010], in 73.2 Å² and 146 atoms; the film is strained by +0.7% and −0.2% in the plane and −0.3% along its normal", "values": {"valence_offset_eV": -1.16, "conduction_offset_eV": -0.5, "work_of_separation_J_per_m2": 0.71, "shortest_distance_across_A": 2.26, "interface_dipole_eV": 0.43, "alignment": "staggered (type II), with the lower conduction edge in CdS and the higher valence edge in CdSiAs₂"}, "standard_errors": {}, "definitions": {"valence_offset_eV": "The film's valence edge less the substrate's.", "conduction_offset_eV": "The film's conduction edge less the substrate's.", "work_of_separation_J_per_m2": "The energy to part the interface into two relaxed slabs, with the film still strained.", "shortest_distance_across_A": "The shortest distance between an atom of the substrate and one of the film.", "interface_dipole_eV": "How far joining raises the film's levels against the substrate's, from where a common vacuum level puts them."}, "search": ["the learned potential PET-MAD, with D3's dispersion, relaxed 32 placings, and has a work of separation of 0.73 J/m² for this one", "CdSiAs₂(101) is made neutral by a partly filled outer plane, and ends, before relaxing and in 2 cells of its face, in Cd, As at 0.6 Å, Cd at 1.3 Å, As₂ at 2.2 Å", "CdS ends, before relaxing and in one cell of its face, in CdS, CdS at 2.1 Å"], "other_endings": [], "bonding": "shortest distance across 2.26 Å (S–Si, the film's atom first); contacts within 1.17 times their covalent radii and 0.7 Å of both atoms' shortest: S–Si 1.4 per nm² at 2.26 Å, S–Cd 2.7 per nm² at 2.49–2.54 Å, Cd–As 4.1 per nm² at 2.58–2.77 Å", "structure": {"cell_A": [[5.9, 0.0, 0.0], [0.0, 12.41, 0.0], [0.0, 0.0, 61.44]], "symbols": "Cd As Cd As As Si Si As As Si Si As As Cd Cd As As Cd Cd As As Si Si As As Si Si As As Cd Cd As As Cd Cd As As Si Si As As Si Si As As Cd Cd As As Cd Cd As As Si Si As As Si Si As As Cd Cd As As Cd Cd As As Si Si As As Si Si As As Cd As Cd Cd S Cd S Cd S Cd S Cd S Cd S Cd S Cd S Cd S Cd S Cd S Cd S Cd S Cd S Cd S Cd S Cd S Cd S Cd S Cd S Cd S Cd S Cd S Cd S Cd S Cd S Cd S Cd S Cd S Cd S Cd S Cd S Cd S", "substrate_atoms": 80, "positions_from_the_learned_potential_A": [[2.83, 5.12, 7.27], [0.9, 6.64, 6.79], [2.5, 8.33, 8.07], [1.25, 10.63, 8.36], [4.67, 3.94, 8.51], [2.62, 12.16, 9.44], [0.03, 5.95, 8.86], [4.63, 7.86, 9.56], [1.67, 1.82, 9.28], [5.86, 9.78, 10.16], [3.01, 3.57, 10.2], [4.48, 11.65, 10.68], [1.49, 5.36, 10.66], [0.1, 1.31, 11.41], [2.93, 7.39, 11.52], [1.22, 9.31, 12.12], [4.2, 3.09, 12.16], [2.95, 11.2, 12.78], [0.0, 4.99, 12.78], [1.48, 0.8, 13.64], [4.42, 7.01, 13.64], [2.95, 2.59, 14.08], [0.0, 8.8, 14.08], [4.66, 10.7, 14.73], [1.71, 4.5, 14.73], [0.0, 0.19, 15.38], [2.95, 6.4, 15.38], [4.42, 1.98, 15.82], [1.48, 8.19, 15.82], [0.0, 4.0, 16.68], [2.95, 10.2, 16.68], [1.24, 12.1, 17.32], [4.19, 5.9, 17.32], [2.95, 1.59, 17.97], [0.0, 7.8, 17.97], [1.48, 3.61, 18.83], [4.42, 9.81, 18.83], [2.95, 5.4, 19.27], [0.0, 11.6, 19.27], [4.66, 1.09, 19.92], [1.71, 7.3, 19.92], [0.0, 3.0, 20.57], [2.95, 9.2, 20.57], [4.42, 4.79, 21.01], [1.48, 10.99, 21.01], [0.0, 6.8, 21.87], [2.95, 0.6, 21.87], [1.24, 2.5, 22.51], [4.19, 8.7, 22.51], [2.95, 4.4, 23.16], [0.0, 10.6, 23.16], [1.48, 6.41, 24.02], [4.42, 0.21, 24.02], [2.95, 8.2, 24.46], [0.0, 2.0, 24.46], [4.66, 3.9, 25.11], [1.71, 10.1, 25.11], [0.0, 5.8, 25.76], [2.95, 12.01, 25.76], [4.42, 7.59, 26.2], [1.48, 1.38, 26.2], [0.0, 9.61, 27.06], [2.95, 3.4, 27.06], [1.27, 5.39, 27.67], [4.15, 11.43, 27.72], [3.08, 7.18, 28.53], [0.0, 0.87, 28.29], [1.42, 9.13, 29.3], [4.57, 3.0, 29.01], [2.94, 10.9, 29.7], [0.01, 4.88, 29.57], [4.59, 6.55, 30.68], [1.73, 0.47, 30.19], [0.03, 8.45, 31.13], [3.03, 2.4, 30.65], [4.39, 10.28, 31.51], [1.77, 4.38, 31.03], [5.81, 0.02, 32.03], [4.04, 1.86, 32.61], [5.86, 3.55, 32.65], [2.02, 10.09, 54.0], [0.86, 12.15, 54.65], [5.38, 12.15, 52.56], [3.92, 10.08, 52.39], [2.41, 10.07, 50.33], [0.94, 12.14, 50.42], [5.41, 12.12, 48.33], [3.93, 10.06, 48.33], [2.46, 10.06, 46.26], [0.98, 12.12, 46.26], [5.41, 12.12, 44.2], [3.93, 10.06, 44.2], [2.46, 10.06, 42.13], [0.98, 12.12, 42.13], [5.41, 12.12, 40.06], [3.93, 10.06, 40.06], [2.53, 9.99, 37.96], [1.04, 12.05, 38.07], [5.37, 12.03, 36.1], [3.94, 9.97, 35.8], [2.71, 10.13, 33.56], [1.15, 12.04, 34.2], [2.02, 1.81, 54.0], [0.86, 3.88, 54.65], [5.38, 3.88, 52.56], [3.92, 1.81, 52.39], [2.41, 1.79, 50.33], [0.94, 3.86, 50.42], [5.41, 3.85, 48.33], [3.93, 1.78, 48.33], [2.46, 1.78, 46.26], [0.98, 3.85, 46.26], [5.41, 3.85, 44.2], [3.93, 1.78, 44.2], [2.46, 1.78, 42.13], [0.98, 3.85, 42.13], [5.41, 3.85, 40.06], [3.93, 1.78, 40.06], [2.31, 1.8, 38.16], [1.05, 3.97, 38.12], [5.22, 4.01, 36.24], [4.09, 1.78, 36.35], [2.34, 1.82, 34.55], [1.29, 4.1, 34.67], [2.02, 5.95, 54.0], [0.86, 8.02, 54.65], [5.38, 8.01, 52.56], [3.92, 5.94, 52.39], [2.41, 5.93, 50.33], [0.94, 8.0, 50.42], [5.41, 7.99, 48.33], [3.93, 5.92, 48.33], [2.46, 5.92, 46.26], [0.98, 7.99, 46.26], [5.41, 7.99, 44.2], [3.93, 5.92, 44.2], [2.46, 5.92, 42.13], [0.98, 7.99, 42.13], [5.41, 7.99, 40.06], [3.93, 5.92, 40.06], [2.57, 6.0, 37.87], [0.97, 7.98, 37.85], [5.52, 7.99, 35.71], [3.9, 6.08, 35.57], [2.56, 5.9, 33.25], [1.03, 8.12, 33.14]], "relaxed_positions_A": [[2.83, 5.12, 7.27], [0.9, 6.64, 6.79], [2.5, 8.33, 8.07], [1.25, 10.63, 8.36], [4.67, 3.94, 8.51], [2.62, 12.16, 9.44], [0.03, 5.95, 8.86], [4.63, 7.86, 9.56], [1.67, 1.82, 9.28], [5.86, 9.78, 10.16], [3.01, 3.57, 10.2], [4.48, 11.65, 10.68], [1.49, 5.36, 10.66], [0.1, 1.31, 11.41], [2.93, 7.39, 11.52], [1.22, 9.31, 12.12], [4.2, 3.09, 12.16], [2.95, 11.2, 12.78], [0.0, 4.99, 12.78], [1.48, 0.8, 13.64], [4.42, 7.01, 13.64], [2.95, 2.59, 14.08], [0.0, 8.8, 14.08], [4.66, 10.7, 14.73], [1.71, 4.5, 14.73], [0.0, 0.19, 15.38], [2.95, 6.4, 15.38], [4.42, 1.98, 15.82], [1.48, 8.19, 15.82], [0.0, 4.0, 16.68], [2.95, 10.2, 16.68], [1.24, 12.1, 17.32], [4.19, 5.9, 17.32], [2.95, 1.59, 17.97], [0.0, 7.8, 17.97], [1.48, 3.61, 18.83], [4.42, 9.81, 18.83], [2.95, 5.4, 19.27], [0.0, 11.6, 19.27], [4.66, 1.09, 19.92], [1.71, 7.3, 19.92], [0.0, 3.0, 20.57], [2.95, 9.2, 20.57], [4.42, 4.79, 21.01], [1.48, 10.99, 21.01], [0.0, 6.8, 21.87], [2.95, 0.6, 21.87], [1.24, 2.5, 22.51], [4.19, 8.7, 22.51], [2.95, 4.4, 23.16], [0.0, 10.6, 23.16], [1.48, 6.41, 24.02], [4.42, 0.21, 24.02], [2.95, 8.2, 24.46], [0.0, 2.0, 24.46], [4.66, 3.9, 25.11], [1.71, 10.1, 25.11], [0.0, 5.8, 25.76], [2.95, 12.01, 25.76], [4.42, 7.59, 26.2], [1.48, 1.38, 26.2], [0.0, 9.61, 27.06], [2.95, 3.4, 27.06], [1.27, 5.4, 27.67], [4.14, 11.42, 27.73], [3.09, 7.18, 28.53], [0.01, 0.86, 28.28], [1.42, 9.12, 29.32], [4.59, 3.0, 29.01], [2.93, 10.91, 29.71], [0.02, 4.87, 29.57], [4.6, 6.54, 30.7], [1.74, 0.47, 30.2], [0.02, 8.46, 31.15], [3.05, 2.4, 30.65], [4.39, 10.29, 31.52], [1.77, 4.36, 31.03], [5.82, 0.03, 32.04], [4.05, 1.87, 32.62], [5.84, 3.6, 32.67], [2.01, 10.1, 54.0], [0.86, 12.17, 54.65], [5.37, 12.16, 52.56], [3.91, 10.09, 52.39], [2.41, 10.08, 50.33], [0.94, 12.15, 50.43], [5.4, 12.14, 48.33], [3.93, 10.07, 48.33], [2.45, 10.07, 46.26], [0.98, 12.14, 46.26], [5.4, 12.14, 44.2], [3.93, 10.07, 44.2], [2.45, 10.07, 42.13], [0.98, 12.14, 42.13], [5.4, 12.14, 40.07], [3.93, 10.07, 40.07], [2.52, 9.99, 37.94], [1.04, 12.05, 38.08], [5.36, 12.03, 36.09], [3.95, 9.97, 35.81], [2.71, 10.13, 33.56], [1.15, 12.04, 34.23], [2.01, 1.83, 54.0], [0.86, 3.89, 54.65], [5.37, 3.89, 52.56], [3.91, 1.82, 52.39], [2.41, 1.81, 50.33], [0.94, 3.88, 50.43], [5.4, 3.86, 48.33], [3.93, 1.8, 48.33], [2.45, 1.8, 46.26], [0.98, 3.86, 46.26], [5.4, 3.86, 44.2], [3.93, 1.8, 44.2], [2.45, 1.8, 42.13], [0.98, 3.86, 42.13], [5.4, 3.86, 40.07], [3.93, 1.8, 40.07], [2.3, 1.81, 38.14], [1.04, 3.98, 38.13], [5.23, 4.02, 36.21], [4.09, 1.79, 36.36], [2.34, 1.82, 34.54], [1.31, 4.12, 34.68], [2.01, 5.96, 54.0], [0.86, 8.03, 54.65], [5.37, 8.03, 52.56], [3.91, 5.96, 52.39], [2.41, 5.94, 50.33], [0.94, 8.01, 50.43], [5.4, 8.0, 48.33], [3.93, 5.93, 48.33], [2.45, 5.93, 46.26], [0.98, 8.0, 46.26], [5.4, 8.0, 44.2], [3.93, 5.93, 44.2], [2.45, 5.93, 42.13], [0.98, 8.0, 42.13], [5.4, 8.0, 40.07], [3.93, 5.93, 40.07], [2.57, 6.01, 37.85], [0.96, 7.99, 37.86], [5.55, 8.0, 35.66], [3.91, 6.1, 35.58], [2.61, 5.89, 33.19], [1.02, 8.12, 33.14]], "largest_force_eV_per_A": 0.054}, "notes_on_the_results": {"warnings": ["CdSiAs₂'s bare levels, and so the dipole, are those of its partly filled plane, and may be far from a real surface's. So may the line-up, where the crystals hardly bond."]}, "run_times": ["structure search with the learned potential PET-MAD and D3 (146 atoms): 335 s on 16 vCPUs (AMD EPYC).", "r²SCAN+rVV10 potentials and edges of a bulk crystal in our DFT code, 2 runs (2 to 8 atoms): 9 to 13 s each on 16 vCPUs (Intel Xeon).", "HSE06 band edges of a bulk crystal in our DFT code, 2 runs (2 to 8 atoms): 7 to 12 s each on 16 vCPUs (AMD EPYC, Intel Xeon).", "r²SCAN+rVV10 relaxation of a slab in our DFT code, 3 runs (66 to 146 atoms): 64 to 536 s each on 16 vCPUs (AMD EPYC).", "r²SCAN+rVV10 single point of a slab in our DFT code, 3 runs (66 to 146 atoms): 75 to 331 s each on 16 vCPUs (AMD EPYC, Intel Xeon)."]}